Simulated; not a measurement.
{"series": "Adsorption of MoO2Cl2 on the hydroxylated (100) faces of Si and Ge", "what_changes": "the share of Ge", "about": "These values are gathered from the members' own records, and the series may have further members that aren't given here. A pair of members is compared in the methods that have both. The methods disagree on it if two put it in opposite orders, each by more than any stated margin, and it's otherwise too close to tell if one is within that margin. Signs are counted likewise. A percentage is null where the mean size is within the margin. Agreement between methods doesn't show that they're right.", "quantities": [{"quantity": "adsorption energy, in eV", "methods_and_checks": ["Plane-wave PAW DFT, with one adsorbate in a periodic slab's cell. A learned potential proposed the poses, r²SCAN+rVV10 relaxed the best, and the other functionals took its lowest structure, which they relaxed again on metals and left as it was elsewhere, so another form may be lower in them. Each value is for the lowest structure found in which the adsorbate stays whole, counted from the clean slab and the free adsorbate, and is negative for binding. A member that reacted in every start, or in effect in its lowest structure, is missing. Reactions weren't searched for and no barrier was calculated, so a member with no remark on a lower product may be only metastable too. Members can also differ in their cell, as each one's coverage shows, and unlike surfaces in their slab's thickness and in how fully they're ended."], "members": [{"member": "Si(100)-(2×1), with one OH and one H on each dimer, and every OH on the same side of the row", "note": "0.8 per nm²; Mo bonded to the surface's O at 2.26 Å, hydrogen-bonded; counted from a metastable form of the clean slab; the search also met a lower product of a reaction, at -1.41 eV in r²SCAN+rVV10; its class is unchecked against measurements", "r²SCAN+rVV10": -0.95, "rev-vdW-DF2": -0.83, "RPBE-D3": -0.72, "HSE06-D3": -1.05, "ωB97M-V": -0.96}, {"member": "Si₀.₅Ge₀.₅(100), with OH on each dimer's Si and H on its Ge, on alternate sides of the row", "note": "0.8 per nm²; Mo bonded to the surface's O at 2.35 Å, hydrogen-bonded; the search also met a lower product of a reaction, at -1.19 eV in r²SCAN+rVV10; its class is unchecked against measurements", "r²SCAN+rVV10": -0.93, "rev-vdW-DF2": -0.8, "RPBE-D3": -0.79, "HSE06-D3": -1.05, "ωB97M-V": -0.98}, {"member": "Ge(100)-(2×1), with one OH and one H on each dimer, and every OH on the same side of the row", "note": "0.8 per nm²; Mo bonded to the surface's O at 2.19 Å, hydrogen-bonded, reaching below the outermost atoms; its class is unchecked against measurements", "r²SCAN+rVV10": -1.18, "rev-vdW-DF2": -1.04, "RPBE-D3": -0.94, "HSE06-D3": -1.27, "ωB97M-V": -1.17}], "agreement": {"margin": 0.05, "all methods": {"on_each_member's_sign": {"agree": 3, "disagree": 0}, "on_each_pair's_order": {"agree": 2, "disagree": 0, "too_close_to_tell": 1}}, "rev-vdW-DF2 against r²SCAN+rVV10": {"on_each_member's_sign": {"agree": 3, "disagree": 0}, "on_each_pair's_order": {"agree": 2, "disagree": 0, "too_close_to_tell": 1}, "mean_difference": 0.13, "mean_absolute_difference_as_percent_of_the_mean_size": 12.7, "mean_absolute_difference_in_changes_between_members_as_percent_of_their_mean_size": 8.0}, "RPBE-D3 against r²SCAN+rVV10": {"on_each_member's_sign": {"agree": 3, "disagree": 0}, "on_each_pair's_order": {"agree": 2, "disagree": 0, "too_close_to_tell": 1}, "mean_difference": 0.203, "mean_absolute_difference_as_percent_of_the_mean_size": 19.9, "mean_absolute_difference_in_changes_between_members_as_percent_of_their_mean_size": 40.0}, "HSE06-D3 against r²SCAN+rVV10": {"on_each_member's_sign": {"agree": 3, "disagree": 0}, "on_each_pair's_order": {"agree": 2, "disagree": 0, "too_close_to_tell": 1}, "mean_difference": -0.103, "mean_absolute_difference_as_percent_of_the_mean_size": 10.1, "mean_absolute_difference_in_changes_between_members_as_percent_of_their_mean_size": 12.0}, "ωB97M-V against r²SCAN+rVV10": {"on_each_member's_sign": {"agree": 3, "disagree": 0}, "on_each_pair's_order": {"agree": 2, "disagree": 0, "too_close_to_tell": 1}, "mean_difference": -0.0167, "mean_absolute_difference_as_percent_of_the_mean_size": 2.3, "mean_absolute_difference_in_changes_between_members_as_percent_of_their_mean_size": 24.0}}}]}